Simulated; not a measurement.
{"formula": "Fr3Sn2Br7", "space_group": "I4/mmm", "property": "relaxed structure and formation energy", "method": {"name": "r²SCAN+rVV10", "program": "dft", "known_error": "On compounds with a large volume per atom in our tests, it missed measured formation enthalpies by 0.06 eV per atom and volumes by 1.7% on average."}, "notes": ["A learned potential took the relaxation's first steps, and DFT finished it. No distortion of lower symmetry was looked for, except any that an order of spins or orbitals brings, so the crystal may be unstable against one.", "The values with spin–orbit coupling rest on a further run, with no atom moved. All the others leave it out.", "The hull is built from a list of measured and predicted phases of these elements, in the same method. Most of those were relaxed by a learned potential and then loosely by DFT, which in a few left the potential's cell as it was.", "A label such as Fr1 counts that element's sites, in the structure's order.", "Our list of phases has no other structure of this formula, so none was compared.", "Nearly all the compounds of Fr from which the hull is built are copies of like elements' compounds, so a missing competing phase is likelier than usual.", "Francium has no stable isotope, so this crystal is radioactive.", "With spin–orbit coupling a gap in r²SCAN+rVV10 is usually too narrow, so it needn't be nearer the real one than the gap without."], "caution": "Some of these results are doubtful; see the notes after them.", "structure": {"cell": {"a": 5.773, "c": 29.65}, "sites": [["Fr", "2a", 0, 0, 0], ["Fr", "4e", 0, 0, 0.1803], ["Sn", "4e", 0, 0, 0.4007], ["Br", "2b", 0, 0, 0.5], ["Br", "4e", 0, 0, 0.3027], ["Br", "8g", 0, 0.5, 0.0953]], "relaxed_in": "r²SCAN+rVV10", "before_relaxation": {"source": "a guess, made by putting other elements into another crystal's structure, with its cell estimated from like compounds, by learned potentials and a fit to DFT's volumes", "space_group": "I4/mmm", "cell": {"a": 5.877, "c": 30.002}, "sites": [["Fr", "2a", 0, 0, 0], ["Fr", "4e", 0, 0, 0.1798], ["Sn", "4e", 0, 0, 0.3992], ["Br", "2b", 0, 0, 0.5], ["Br", "4e", 0, 0, 0.3021], ["Br", "8g", 0, 0.5, 0.097]]}}, "values": {"formation_energy_eV_per_atom": -1.443, "energy_above_hull_meV_per_atom": 5, "band_gap_eV": 1.03, "gap_is_direct": true, "least_direct_gap_eV": 1.03, "density_g_per_cm3": 4.93, "volume_Å3_per_atom": 41.18, "magnetic_order": "none", "formation_energy_with_spin_orbit_eV_per_atom": -1.436, "band_gap_with_spin_orbit_eV": 0.83, "least_direct_gap_with_spin_orbit_eV": 0.83, "dimensions_of_bonding": 3, "is_polar": false, "nearest_neighbours_Å": {"Sn–Br": 2.89, "Fr–Br": 3.63}, "neighbours": {"Fr1": "12 Br (8 at 4.04 and 4 at 4.08 Å) [FrBr₁₂ cuboctahedron]", "Fr2": "9 Br (1 at 3.63, 4 at 3.83 and 4 at 4.11 Å)", "Sn": "6 Br (4 at 2.89, 1 at 2.91 and 1 at 2.95 Å) [SnBr₆ octahedron]", "Br1": "2 Sn at 2.95 Å (180° apart) and 4 Fr at 4.08 Å", "Br2": "1 Sn at 2.91 Å and 5 Fr (1 at 3.63 and 4 at 4.11 Å)", "Br3": "2 Sn at 2.89 Å (175° apart) and 4 Fr (2 at 3.83 and 2 at 4.04 Å)"}, "lowest_mixture_of_other_formulas": [{"formula": "FrSnBr3", "space_group": "Pm-3m", "share_of_atoms": 0.833, "formation_energy_eV_per_atom": -1.34, "structure_is_by_analogy": true}, {"formula": "FrBr", "space_group": "Pm-3m", "share_of_atoms": 0.167, "formation_energy_eV_per_atom": -1.992, "structure_is_by_analogy": true}], "energy_above_that_mixture_meV_per_atom": 5}, "notes_on_the_results": {"notes": ["Through its 6 Br, Sn shares corners with 5 Sn (Sn–Br–Sn 175 to 180°). That count leaves out Fr.", "The formation energy is relative to bcc Fr (a calculated form, as the solid has never been made), grey Sn and solid Br₂.", "The relaxed crystal is itself among the listed phases, one built by analogy with a form of Cs₃Sn₂Br₇.", "No moments survive from a start with parallel spins.", "The band gap is direct, at the zone-boundary point k = (0.5, 0.5, 0). Here k is in the reciprocal axes of the conventional cell.", "At its size, the gap in r²SCAN+rVV10 is typically 20 to 40% too narrow, by our tests, and can be under half the real one."]}, "run_times": {"relaxation_and_ground_state": ["The learned potential PET-MAD, first guess at the structure, which DFT may not use (12 atoms): 11 s on 4 vCPUs (Intel Xeon).", "r²SCAN+rVV10 single point, 2 runs (12 atoms, 25 k-points): 64 s and 2.1 min (spin-polarised) on 4 vCPUs (Intel Xeon).", "r²SCAN+rVV10 relaxation (12 atoms, 25 k-points, 7 steps): 5.5 min on 4 vCPUs (Intel Xeon).", "r²SCAN+rVV10 relaxation (12 atoms, 100 k-points, 3 steps): 21 s on 16 vCPUs (AMD EPYC).", "r²SCAN+rVV10 single point with band energies (12 atoms, 25 k-points, bands at 26 k-points): 10 s on 16 vCPUs (AMD EPYC).", "r²SCAN+rVV10 single point with band energies, 2 runs (12 atoms, 25 k-points): 70 s (bands at 8 k-points) and 70 s (bands at 7 k-points) on 4 vCPUs (Intel Xeon).", "r²SCAN+rVV10+SOC single point with band energies, 2 runs (12 atoms, 25 k-points): 62 s (bands at 7 k-points) and 6.8 min (with a search for the band edges over many further k-points) on 16 vCPUs (Intel Xeon).", "Together these used 3.0 vCPU-hours."]}}